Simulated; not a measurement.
{"material": "R3m MoS₂(0001) on Fm-3m LiF(100)", "family": "junctions of semiconductors and insulators", "design": {"substrate": "LiF", "film": "MoS2 R3m", "fit": 1}, "method": "One abrupt interface between two stoichiometric slabs in vacuum, at 0 K, with the film strained to the substrate. Indices are on the axes of each space group's standard setting. Each crystal was relaxed beforehand in r²SCAN+rVV10 in VASP. The learned potential PET-MAD ranked its faces and endings, and with D3 chose the arrangement, and but for magnetic metals and some other magnets set the film's thinning and inner displacements and each slab's far face, which DFT holds as they are. r²SCAN+rVV10 in our DFT code (PAW, 480 eV, dipole correction) relaxed up to 6 Å on each side of the interface, and the same atoms of each slab alone, for up to three pairs of endings. The values are those of the pair with the highest work of separation less the cost of its two cuts, which is the potential's less what the bare slabs gain in DFT. Band edges are those of the unstrained bulk crystals in HSE06, plus any spin–orbit shift from r²SCAN in VASP, lined up by the atoms' potentials in each slab's middle, and followed to the interface along any field there.", "check_against_measurements": {"summary": "The valence offsets were compared with published measurements on 103 pairs, whatever face was measured, and the conduction offsets on 40, many of them derived from measured gaps. They were 0.91 and 0.93 eV off (root mean square). Half of the valence offsets were within 0.38 eV, but 19 missed by over 1 eV, and the worst by 3.9 eV. Sorted afterwards, those with a face that is said to be made neutral by a partly filled plane, or with a warning of a field, did no better than predicting no change, and those with a gap of over 6 eV were about 1.2 eV off. The work and the dipole are unchecked. About a fifth of the library was added after this comparison: most of its magnets, ordered alloys and semimetals, every crystal of over 24 atoms, and those with Pr, Nd or a noble gas.", "properties": {"valence offset": {"bar": "missed, with a mean error in a change of 0.92 eV, against a bar of 0.35 and 1.76 for predicting no change", "least_change_taken_as_resolved": "0.95 eV"}, "conduction offset": {"bar": "missed, with a mean error in a change of 0.70 eV, against a bar of 0.35 and 1.42 for predicting no change", "least_change_taken_as_resolved": "0.95 eV"}}}, "known_limit": "Our DFT code often warns that a k-mesh, which is shifted off Γ, lacks the crystal's symmetry. For 107 bulk crystals with that warning, the HSE06 gaps were within 0.1 eV of VASP's. Its effect on the slabs is untested.", "warnings": ["Nothing tests how far the two crystals would react in time, or whether this interface could be grown. Other faces, endings or oxygen contents can give very different values."], "substrate": {"formula": "LiF", "space_group": "Fm-3m", "lattice_lengths_A": [3.966, 3.966, 3.966], "face": "(100)", "cells_in_the_ending": 1, "outer_planes_before_relaxing": "LiF, LiF at 2.0 Å", "on_the_relaxed_bare_face": "each element's outermost atom lies at a depth of 0.0 Å for F and 0.1 Å for Li", "hse06_gap_eV": 11.85, "r2scan_rvv10_gap_without_spin_orbit_coupling_eV": 10.43, "spin_orbit_coupling_included": false, "bare_ionisation_energy_eV": 9.3, "bare_electron_affinity_eV": -2.55}, "film": {"formula": "MoS2", "space_group": "R3m", "lattice_lengths_A": [3.178, 3.178, 18.608], "face": "(0001)", "cells_in_the_ending": 1, "outer_planes_before_relaxing": "S, Mo at 1.6 Å", "on_the_relaxed_bare_face": "each element's outermost atom lies at a depth of 0.0 Å for S and 1.5 Å for Mo", "note": "The lattice lengths are the unstrained crystal's, and the bare levels the strained film's.", "hse06_gap_eV": 1.41, "r2scan_rvv10_gap_without_spin_orbit_coupling_eV": 1.02, "spin_orbit_coupling_included": true, "bare_ionisation_energy_eV": 5.8, "bare_electron_affinity_eV": 4.39}, "fit": "7 cells of MoS₂(0001) on 8 of LiF(100), with [10-10] along [011], in 62.9 Å² and 228 atoms; the film is strained by +1.9% and +0.9% in the plane and −0.4% along its normal", "values": {"valence_offset_eV": 3.62, "conduction_offset_eV": -6.82, "work_of_separation_J_per_m2": 0.3, "shortest_distance_across_A": 2.97, "interface_dipole_eV": 0.12, "alignment": "straddling (type I), with the lower conduction edge in MoS₂ and the higher valence edge in MoS₂"}, "standard_errors": {}, "definitions": {"valence_offset_eV": "The film's valence edge less the substrate's.", "conduction_offset_eV": "The film's conduction edge less the substrate's.", "work_of_separation_J_per_m2": "The energy to part the interface into two relaxed slabs, with the film still strained.", "shortest_distance_across_A": "The shortest distance between an atom of the substrate and one of the film.", "interface_dipole_eV": "How far joining raises the film's levels against the substrate's, from where a common vacuum level puts them."}, "search": ["the learned potential PET-MAD, with D3's dispersion, relaxed 32 placings, and has a work of separation of 0.39 J/m² for this one", "LiF ends, before relaxing and in one cell of its face, in LiF, LiF at 2.0 Å", "MoS₂ ends, before relaxing and in one cell of its face, in S, Mo at 1.6 Å"], "other_endings": [], "bonding": "shortest distance across 2.97 Å (S–Li, the film's atom first); contacts within 1.17 times their covalent radii and 0.7 Å of both atoms' shortest: none", "structure": {"cell_A": [[-5.609, 0.0, 0.0], [-2.805, -11.219, 0.0], [0.0, 0.0, 53.76]], "symbols": "Li F Li F Li F Li F Li F Li F Li F Li F Li F Li F Li F Li F Li F Li F Li F Li F Li F Li F Li F Li F Li F Li F Li F Li F Li F Li F Li F Li F Li F Li F Li F Li F Li F Li F Li F Li F Li F Li F Li F Li F Li F Li F Li F Li F Li F Li F Li F Li F Li F Li F Li F Li F Li F Li F Li F Li F Li F Li F Li F Li F Li F Li F Li F Li F Li F Li F Li F Li F Li F Li F Li F Li F S Mo S S Mo S S Mo S S Mo S S Mo S S Mo S S Mo S S Mo S S Mo S S Mo S S Mo S S Mo S S Mo S S Mo S S Mo S S Mo S S Mo S S Mo S S Mo S S Mo S S Mo S S Mo S S Mo S S Mo S S Mo S S Mo S S Mo S S Mo S", "substrate_atoms": 144, "positions_from_the_learned_potential_A": [[-5.61, -8.42, 6.75], [-4.2, -7.01, 6.66], [-4.2, -7.01, 8.68], [-5.61, -8.41, 8.69], [-5.61, -8.41, 10.68], [-4.21, -7.01, 10.68], [-4.21, -7.01, 12.66], [-5.61, -8.41, 12.66], [-5.61, -8.41, 14.65], [-4.21, -7.01, 14.65], [-4.21, -7.01, 16.63], [-5.61, -8.41, 16.63], [-5.61, -8.41, 18.62], [-4.21, -7.01, 18.62], [-4.21, -7.01, 20.62], [-5.61, -8.41, 20.61], [-5.61, -8.4, 22.55], [-4.21, -7.01, 22.61], [-5.61, -5.61, 6.75], [-4.2, -4.21, 6.66], [-4.2, -4.21, 8.68], [-5.61, -5.61, 8.69], [-5.61, -5.61, 10.68], [-4.21, -4.21, 10.68], [-4.21, -4.21, 12.66], [-5.61, -5.61, 12.66], [-5.61, -5.61, 14.65], [-4.21, -4.21, 14.65], [-4.21, -4.21, 16.63], [-5.61, -5.61, 16.63], [-5.61, -5.61, 18.62], [-4.21, -4.21, 18.62], [-4.21, -4.2, 20.61], [-5.61, -5.6, 20.61], [-5.61, -5.6, 22.54], [-4.21, -4.2, 22.62], [-5.61, -2.81, 6.75], [-4.2, -1.4, 6.66], [-4.2, -1.4, 8.68], [-5.61, -2.81, 8.69], [-5.61, -2.8, 10.68], [-4.21, -1.4, 10.68], [-4.21, -1.4, 12.66], [-5.61, -2.8, 12.66], [-5.61, -2.8, 14.65], [-4.21, -1.4, 14.65], [-4.21, -1.4, 16.63], [-5.61, -2.8, 16.63], [-5.61, -2.8, 18.62], [-4.21, -1.4, 18.62], [-4.21, -1.4, 20.62], [-5.61, -2.8, 20.61], [-5.61, -2.8, 22.54], [-4.21, -1.4, 22.62], [-2.8, -8.42, 6.75], [-7.01, -7.01, 6.66], [-7.01, -7.01, 8.68], [-2.8, -8.41, 8.69], [-2.8, -8.41, 10.68], [-7.01, -7.01, 10.68], [-7.01, -7.01, 12.66], [-2.8, -8.41, 12.66], [-2.8, -8.41, 14.65], [-7.01, -7.01, 14.65], [-7.01, -7.01, 16.63], [-2.8, -8.41, 16.63], [-2.81, -8.41, 18.62], [-7.01, -7.01, 18.62], [-7.02, -7.01, 20.61], [-2.8, -8.41, 20.61], [-2.81, -8.42, 22.54], [-7.02, -7.0, 22.61], [-2.8, -5.61, 6.75], [-1.4, -4.21, 6.66], [-1.4, -4.21, 8.68], [-2.8, -5.61, 8.69], [-2.8, -5.61, 10.68], [-1.4, -4.21, 10.68], [-1.4, -4.21, 12.66], [-2.8, -5.61, 12.66], [-2.8, -5.61, 14.65], [-1.4, -4.21, 14.65], [-1.4, -4.21, 16.63], [-2.8, -5.61, 16.63], [-2.81, -5.61, 18.62], [-1.4, -4.2, 18.62], [-1.41, -4.2, 20.62], [-2.81, -5.61, 20.61], [-2.81, -5.61, 22.55], [-1.41, -4.2, 22.61], [-2.8, -2.81, 6.75], [-1.4, -1.4, 6.66], [-1.4, -1.4, 8.68], [-2.8, -2.81, 8.69], [-2.8, -2.8, 10.68], [-1.4, -1.4, 10.68], [-1.4, -1.4, 12.66], [-2.8, -2.8, 12.66], [-2.8, -2.8, 14.65], [-1.4, -1.4, 14.65], [-1.4, -1.4, 16.63], [-2.8, -2.8, 16.63], [-2.81, -2.8, 18.62], [-1.4, -1.4, 18.62], [-1.41, -1.4, 20.62], [-2.81, -2.8, 20.61], [-2.81, -2.8, 22.56], [-1.41, -1.4, 22.6], [-2.8, -0.0, 6.75], [-4.2, -9.82, 6.66], [-4.2, -9.81, 8.68], [-2.8, -0.0, 8.69], [-2.8, 0.0, 10.68], [-4.21, -9.82, 10.68], [-4.21, -9.82, 12.66], [-2.8, 0.0, 12.66], [-2.8, 0.0, 14.65], [-4.21, -9.82, 14.65], [-4.21, -9.82, 16.63], [-2.8, 0.0, 16.63], [-5.61, -11.22, 18.62], [-4.21, -9.81, 18.62], [-4.21, -9.82, 20.61], [-5.61, -11.21, 20.61], [-5.61, -11.21, 22.56], [-4.21, -9.81, 22.61], [-5.61, -0.0, 6.75], [-7.01, -9.82, 6.66], [-7.01, -9.81, 8.68], [-5.61, -0.0, 8.69], [0.0, 0.0, 10.68], [-7.01, -9.82, 10.68], [-7.01, -9.82, 12.66], [0.0, 0.0, 12.66], [0.0, 0.0, 14.65], [-7.01, -9.82, 14.65], [-7.01, -9.82, 16.63], [0.0, 0.0, 16.63], [-2.81, -11.22, 18.62], [-7.01, -9.81, 18.62], [-7.01, -9.81, 20.62], [-8.41, -11.22, 20.61], [-2.81, -11.22, 22.54], [-7.01, -9.81, 22.61], [-5.66, -1.31, 47.1], [-1.92, -1.31, 45.55], [-5.66, -1.31, 44.01], [-7.53, -10.93, 40.98], [-3.79, -10.93, 39.44], [-7.53, -10.93, 37.89], [-3.79, -10.93, 34.8], [-5.66, -1.31, 33.26], [-3.79, -10.93, 31.72], [-5.66, -1.32, 28.7], [-1.92, -1.33, 27.16], [-5.66, -1.32, 25.62], [-2.86, -2.91, 47.1], [-4.73, -2.91, 45.55], [-2.86, -2.91, 44.01], [-1.92, -1.31, 40.98], [-3.79, -1.31, 39.44], [-1.92, -1.31, 37.89], [-3.79, -1.31, 34.8], [-2.85, -2.92, 33.26], [-3.79, -1.31, 31.72], [-2.86, -2.93, 28.7], [-4.73, -2.93, 27.15], [-2.86, -2.93, 25.62], [-2.86, -6.12, 47.1], [-4.73, -6.12, 45.55], [-2.86, -6.12, 44.01], [-1.92, -4.52, 40.98], [-3.79, -4.52, 39.44], [-1.92, -4.52, 37.89], [-3.79, -4.52, 34.8], [-2.85, -6.12, 33.26], [-3.79, -4.52, 31.72], [-2.86, -6.13, 28.7], [-4.72, -6.14, 27.16], [-2.86, -6.13, 25.62], [-5.66, -4.52, 47.1], [-1.92, -4.52, 45.55], [-5.66, -4.51, 44.01], [-4.73, -2.92, 40.98], [-0.98, -2.92, 39.44], [-4.73, -2.92, 37.89], [-0.99, -2.92, 34.8], [-5.66, -4.52, 33.26], [-0.99, -2.92, 31.72], [-5.66, -4.53, 28.7], [-1.92, -4.54, 27.16], [-5.66, -4.54, 25.62], [-2.86, -9.32, 47.1], [-4.73, -9.32, 45.55], [-2.86, -9.32, 44.01], [-7.53, -7.73, 40.98], [-3.79, -7.72, 39.44], [-7.53, -7.73, 37.89], [-3.79, -7.73, 34.8], [-2.85, -9.33, 33.26], [-3.79, -7.73, 31.72], [-2.86, -9.33, 28.7], [-4.72, -9.33, 27.16], [-2.86, -9.33, 25.62], [-5.66, -7.72, 47.1], [-7.53, -7.72, 45.55], [-5.66, -7.72, 44.01], [-4.73, -6.12, 40.98], [-6.59, -6.12, 39.44], [-4.73, -6.12, 37.89], [-6.6, -6.12, 34.8], [-5.66, -7.72, 33.26], [-6.6, -6.12, 31.72], [-5.66, -7.73, 28.7], [-7.53, -7.73, 27.16], [-5.66, -7.73, 25.62], [-5.66, -10.93, 47.1], [-7.53, -10.93, 45.55], [-5.66, -10.93, 44.01], [-4.73, -9.33, 40.98], [-6.59, -9.33, 39.44], [-4.73, -9.33, 37.89], [-6.6, -9.33, 34.8], [-5.66, -10.93, 33.26], [-6.6, -9.33, 31.72], [-5.67, -10.93, 28.7], [-7.53, -10.93, 27.16], [-5.66, -10.94, 25.62]], "relaxed_positions_A": [[-5.61, -8.42, 6.75], [-4.2, -7.01, 6.66], [-4.2, -7.01, 8.68], [-5.61, -8.41, 8.69], [-5.61, -8.41, 10.68], [-4.21, -7.01, 10.68], [-4.21, -7.01, 12.66], [-5.61, -8.41, 12.66], [-5.61, -8.41, 14.65], [-4.21, -7.01, 14.65], [-4.21, -7.01, 16.63], [-5.61, -8.41, 16.63], [-5.61, -8.41, 18.62], [-4.21, -7.01, 18.62], [-4.21, -7.01, 20.62], [-5.61, -8.41, 20.61], [-5.61, -8.41, 22.57], [-4.21, -7.01, 22.62], [-5.61, -5.61, 6.75], [-4.2, -4.21, 6.66], [-4.2, -4.21, 8.68], [-5.61, -5.61, 8.69], [-5.61, -5.61, 10.68], [-4.21, -4.21, 10.68], [-4.21, -4.21, 12.66], [-5.61, -5.61, 12.66], [-5.61, -5.61, 14.65], [-4.21, -4.21, 14.65], [-4.21, -4.21, 16.63], [-5.61, -5.61, 16.63], [-5.61, -5.61, 18.62], [-4.21, -4.21, 18.62], [-4.21, -4.21, 20.62], [-5.61, -5.61, 20.61], [-5.61, -5.6, 22.57], [-4.21, -4.21, 22.62], [-5.61, -2.81, 6.75], [-4.2, -1.4, 6.66], [-4.2, -1.4, 8.68], [-5.61, -2.81, 8.69], [-5.61, -2.8, 10.68], [-4.21, -1.4, 10.68], [-4.21, -1.4, 12.66], [-5.61, -2.8, 12.66], [-5.61, -2.8, 14.65], [-4.21, -1.4, 14.65], [-4.21, -1.4, 16.63], [-5.61, -2.8, 16.63], [-5.61, -2.8, 18.62], [-4.21, -1.4, 18.62], [-4.21, -1.4, 20.62], [-5.61, -2.8, 20.61], [-5.61, -2.8, 22.56], [-4.21, -1.4, 22.62], [-2.8, -8.42, 6.75], [-7.01, -7.01, 6.66], [-7.01, -7.01, 8.68], [-2.8, -8.41, 8.69], [-2.8, -8.41, 10.68], [-7.01, -7.01, 10.68], [-7.01, -7.01, 12.66], [-2.8, -8.41, 12.66], [-2.8, -8.41, 14.65], [-7.01, -7.01, 14.65], [-7.01, -7.01, 16.63], [-2.8, -8.41, 16.63], [-2.81, -8.41, 18.62], [-7.01, -7.01, 18.62], [-7.01, -7.01, 20.62], [-2.81, -8.41, 20.61], [-2.81, -8.42, 22.57], [-7.02, -7.01, 22.62], [-2.8, -5.61, 6.75], [-1.4, -4.21, 6.66], [-1.4, -4.21, 8.68], [-2.8, -5.61, 8.69], [-2.8, -5.61, 10.68], [-1.4, -4.21, 10.68], [-1.4, -4.21, 12.66], [-2.8, -5.61, 12.66], [-2.8, -5.61, 14.65], [-1.4, -4.21, 14.65], [-1.4, -4.21, 16.63], [-2.8, -5.61, 16.63], [-2.81, -5.61, 18.62], [-1.4, -4.21, 18.62], [-1.41, -4.21, 20.62], [-2.81, -5.61, 20.61], [-2.81, -5.61, 22.57], [-1.41, -4.2, 22.62], [-2.8, -2.81, 6.75], [-1.4, -1.4, 6.66], [-1.4, -1.4, 8.68], [-2.8, -2.81, 8.69], [-2.8, -2.8, 10.68], [-1.4, -1.4, 10.68], [-1.4, -1.4, 12.66], [-2.8, -2.8, 12.66], [-2.8, -2.8, 14.65], [-1.4, -1.4, 14.65], [-1.4, -1.4, 16.63], [-2.8, -2.8, 16.63], [-2.81, -2.8, 18.62], [-1.4, -1.4, 18.62], [-1.41, -1.4, 20.62], [-2.81, -2.8, 20.61], [-2.81, -2.81, 22.58], [-1.41, -1.4, 22.62], [-2.8, -0.0, 6.75], [-4.2, -9.82, 6.66], [-4.2, -9.81, 8.68], [-2.8, -0.0, 8.69], [-2.8, 0.0, 10.68], [-4.21, -9.82, 10.68], [-4.21, -9.82, 12.66], [-2.8, 0.0, 12.66], [-2.8, 0.0, 14.65], [-4.21, -9.82, 14.65], [-4.21, -9.82, 16.63], [-2.8, 0.0, 16.63], [-5.61, -11.22, 18.62], [-4.21, -9.82, 18.62], [-4.21, -9.82, 20.62], [-5.61, -11.22, 20.61], [-5.61, -11.22, 22.58], [-4.21, -9.82, 22.62], [-5.61, -0.0, 6.75], [-7.01, -9.82, 6.66], [-7.01, -9.81, 8.68], [-5.61, -0.0, 8.69], [0.0, 0.0, 10.68], [-7.01, -9.82, 10.68], [-7.01, -9.82, 12.66], [0.0, 0.0, 12.66], [0.0, 0.0, 14.65], [-7.01, -9.82, 14.65], [-7.01, -9.82, 16.63], [0.0, 0.0, 16.63], [-2.81, -11.22, 18.62], [-7.01, -9.82, 18.62], [-7.01, -9.82, 20.62], [-8.42, -11.22, 20.61], [-2.81, -11.22, 22.56], [-7.01, -9.81, 22.62], [-5.67, -1.32, 47.1], [-1.93, -1.32, 45.56], [-5.67, -1.32, 44.01], [-7.54, -10.94, 40.98], [-3.8, -10.94, 39.44], [-7.54, -10.94, 37.9], [-3.8, -10.94, 34.81], [-5.67, -1.32, 33.26], [-3.8, -10.94, 31.72], [-5.64, -1.32, 28.63], [-1.9, -1.32, 27.09], [-5.64, -1.32, 25.55], [-2.87, -2.92, 47.1], [-4.74, -2.92, 45.56], [-2.87, -2.92, 44.01], [-1.93, -1.32, 40.98], [-3.8, -1.32, 39.44], [-1.93, -1.32, 37.9], [-3.8, -1.32, 34.81], [-2.86, -2.92, 33.26], [-3.8, -1.32, 31.72], [-2.84, -2.93, 28.63], [-4.7, -2.93, 27.09], [-2.83, -2.92, 25.54], [-2.87, -6.13, 47.1], [-4.74, -6.13, 45.56], [-2.87, -6.13, 44.01], [-1.93, -4.53, 40.98], [-3.8, -4.53, 39.44], [-1.93, -4.53, 37.9], [-3.8, -4.53, 34.81], [-2.86, -6.13, 33.26], [-3.8, -4.53, 31.72], [-2.84, -6.13, 28.63], [-4.7, -6.13, 27.09], [-2.84, -6.12, 25.55], [-5.67, -4.52, 47.1], [-1.93, -4.52, 45.56], [-5.67, -4.52, 44.01], [-4.73, -2.93, 40.98], [-0.99, -2.92, 39.44], [-4.73, -2.93, 37.9], [-0.99, -2.93, 34.81], [-5.67, -4.53, 33.26], [-1.0, -2.93, 31.72], [-5.64, -4.53, 28.63], [-1.9, -4.53, 27.09], [-5.64, -4.53, 25.55], [-2.87, -9.33, 47.1], [-4.74, -9.33, 45.56], [-2.87, -9.33, 44.01], [-7.54, -7.73, 40.98], [-3.8, -7.73, 39.44], [-7.54, -7.73, 37.9], [-3.8, -7.73, 34.81], [-2.86, -9.34, 33.26], [-3.8, -7.73, 31.72], [-2.84, -9.34, 28.63], [-4.7, -9.34, 27.09], [-2.84, -9.33, 25.55], [-5.67, -7.73, 47.1], [-7.54, -7.73, 45.56], [-5.67, -7.73, 44.01], [-4.73, -6.13, 40.98], [-6.6, -6.13, 39.44], [-4.73, -6.13, 37.9], [-6.6, -6.13, 34.81], [-5.67, -7.73, 33.26], [-6.6, -6.13, 31.72], [-5.64, -7.73, 28.63], [-7.51, -7.73, 27.09], [-5.64, -7.74, 25.55], [-5.67, -10.93, 47.1], [-7.54, -10.93, 45.56], [-5.67, -10.93, 44.01], [-4.73, -9.34, 40.98], [-6.6, -9.34, 39.44], [-4.73, -9.34, 37.9], [-6.6, -9.34, 34.81], [-5.67, -10.94, 33.26], [-6.6, -9.34, 31.72], [-5.64, -10.94, 28.63], [-7.51, -10.94, 27.09], [-5.64, -10.94, 25.55]], "largest_force_eV_per_A": 0.019}, "run_times": ["structure search with the learned potential PET-MAD and D3 (228 atoms): 296 s on 16 vCPUs (AMD EPYC).", "r²SCAN+rVV10 potentials and edges of a bulk crystal in our DFT code, 2 runs (2 to 3 atoms): 4 to 9 s each on 16 vCPUs (AMD EPYC).", "HSE06 band edges of a bulk crystal in our DFT code, 2 runs (2 to 3 atoms): 4 to 17 s each on 16 vCPUs (AMD EPYC).", "r²SCAN+rVV10 relaxation of a slab in our DFT code, 3 runs (84 to 228 atoms): 111 to 1,839 s each on 16 vCPUs (Intel Xeon).", "r²SCAN+rVV10 single point of a slab in our DFT code, 3 runs (84 to 228 atoms): 28 to 452 s each on 16 vCPUs (AMD EPYC, Intel Xeon)."]}